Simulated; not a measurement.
{"material": "amorphous Al₄₇Si₄₀Sr₁₃ oxynitride with 18% N", "family": "silicate, aluminate and oxynitride glasses", "design": {"Al": 47, "Mg": 0, "Sr": 13, "La": 0, "Y": 0, "Sc": 0, "Ta": 0, "Ti": 0, "nitrogen": 18}, "nominal_atomic_percent": {"Al": 18.8, "Si": 16.0, "Sr": 5.2, "O": 49.2, "N": 10.8}, "method": "One small cell of this glass, which a learned potential quenched from the melt. r²SCAN in the DFT code relaxed the atoms without spin, in a cell whose volume the potential had set, and HSE06 was run on the result. A gap lies between a cell's highest filled and lowest empty levels at Γ, so tail and defect states count. The formation energy is from the elements' crystals and O₂ and N₂ molecules, with no correction. The quench is many orders of magnitude faster than any real melt's, and the glass has no hydrogen or pores, so a deposited film may be denser or lighter. This composition may crystallise, unmix or lose nitrogen when it is really melted.", "check_against_measurements": "None of these values has been checked against measurements.", "atoms_in_the_cell": {"Al": 15, "N": 9, "O": 39, "Si": 13, "Sr": 4}, "shows_crystalline_order": false, "formation_energy_ev_per_atom": -2.711, "r2scan_gap_ev": 4.032, "hse06_gap_ev": 4.942, "relaxation": {"converged": true, "steps": 8, "energy_change_ev": -0.089, "largest_force_left_ev_per_angstrom": 0.068}, "structure_from_the_learned_potential": {"cubic_cell_side_angstrom": 10.137, "positions_angstrom": {"Al": [[8.861, 4.807, 4.859], [7.746, 5.979, 9.91], [9.78, 7.846, 4.887], [1.468, 9.236, 8.928], [1.357, 3.563, 5.215], [6.03, 9.133, 2.308], [6.608, 4.23, 2.515], [5.803, 1.492, 5.852], [2.015, 1.257, 3.406], [1.829, 3.948, 8.442], [9.244, 7.777, 1.667], [4.606, 6.331, 2.217], [9.442, 0.984, 5.504], [7.183, 2.923, 0.211], [7.185, 6.936, 3.908]], "N": [[3.2, 7.455, 2.469], [9.203, 5.62, 8.795], [4.877, 4.695, 2.915], [5.122, 9.975, 6.386], [8.206, 2.358, 8.898], [0.212, 0.332, 9.438], [5.864, 2.709, 7.31], [8.259, 4.058, 6.51], [9.325, 6.355, 5.93]], "O": [[5.498, 2.917, 9.955], [4.421, 6.891, 0.362], [10.095, 9.257, 1.752], [7.475, 5.148, 3.808], [9.18, 1.686, 1.304], [7.629, 1.394, 6.173], [0.18, 4.257, 4.093], [2.391, 8.802, 0.158], [2.698, 9.87, 3.739], [4.732, 9.384, 1.232], [8.001, 7.558, 0.459], [8.745, 1.364, 3.892], [3.857, 7.907, 5.043], [0.157, 6.446, 1.026], [7.367, 4.646, 0.891], [6.087, 7.296, 2.587], [8.76, 7.553, 3.416], [1.078, 1.819, 4.835], [1.342, 7.699, 4.491], [6.416, 7.52, 5.418], [5.164, 8.576, 8.61], [1.411, 1.28, 1.759], [9.45, 9.341, 5.723], [10.008, 1.642, 7.089], [4.082, 6.311, 7.791], [2.933, 2.729, 3.048], [5.149, 2.618, 4.632], [2.707, 9.254, 7.656], [5.736, 9.592, 3.954], [3.042, 4.231, 5.087], [0.745, 2.92, 9.323], [0.584, 7.722, 8.626], [6.451, 6.277, 8.75], [7.04, 2.55, 2.106], [3.431, 3.387, 8.226], [4.276, 0.949, 8.708], [0.902, 4.414, 6.907], [7.416, 10.068, 1.953], [1.746, 5.435, 9.356]], "Si": [[4.99, 6.973, 8.909], [0.425, 6.355, 9.552], [8.067, 1.287, 2.472], [4.754, 2.511, 8.592], [5.278, 8.75, 5.233], [3.572, 8.313, 1.049], [7.601, 2.658, 7.305], [2.715, 8.282, 3.851], [4.267, 9.737, 7.831], [4.025, 3.564, 3.89], [9.847, 1.798, 8.686], [0.217, 0.503, 1.009], [9.388, 5.167, 7.178]], "Sr": [[0.884, 3.776, 1.632], [8.234, 8.402, 7.789], [5.482, 5.001, 6.352], [2.124, 6.868, 6.683]]}}, "structure_relaxed_by_dft": {"cubic_cell_side_angstrom": 10.137, "positions_angstrom": {"Al": [[8.88, 4.83, 4.858], [7.749, 5.965, 9.901], [9.767, 7.853, 4.894], [1.489, 9.257, 8.939], [1.357, 3.549, 5.219], [5.97, 9.158, 2.302], [6.619, 4.215, 2.512], [5.817, 1.465, 5.838], [2.01, 1.257, 3.363], [1.849, 3.961, 8.447], [9.245, 7.791, 1.66], [4.594, 6.321, 2.221], [9.483, 0.977, 5.487], [7.242, 2.87, 0.224], [7.164, 6.932, 3.884]], "N": [[3.182, 7.431, 2.478], [9.225, 5.62, 8.806], [4.891, 4.689, 2.925], [5.139, 9.953, 6.408], [8.221, 2.341, 8.863], [0.188, 0.329, 9.422], [5.865, 2.697, 7.293], [8.273, 4.053, 6.504], [9.348, 6.359, 5.939]], "O": [[5.553, 2.901, 9.957], [4.396, 6.896, 0.374], [10.061, 9.294, 1.775], [7.487, 5.146, 3.803], [9.099, 1.67, 1.258], [7.653, 1.399, 6.156], [0.193, 4.264, 4.088], [2.33, 8.792, 0.208], [2.658, 9.852, 3.672], [4.667, 9.412, 1.237], [8.034, 7.556, 0.418], [8.749, 1.3, 3.876], [3.825, 7.926, 5.045], [0.201, 6.489, 1.037], [7.407, 4.62, 0.894], [6.076, 7.31, 2.558], [8.75, 7.553, 3.412], [1.084, 1.814, 4.805], [1.322, 7.69, 4.49], [6.365, 7.486, 5.376], [5.151, 8.575, 8.667], [1.356, 1.329, 1.733], [9.458, 9.334, 5.759], [10.058, 1.643, 7.068], [4.067, 6.335, 7.794], [2.959, 2.711, 3.013], [5.174, 2.594, 4.611], [2.725, 9.241, 7.677], [5.708, 9.614, 3.955], [3.059, 4.189, 5.079], [0.749, 2.933, 9.312], [0.588, 7.74, 8.632], [6.419, 6.239, 8.784], [7.015, 2.526, 2.139], [3.462, 3.411, 8.276], [4.263, 0.96, 8.707], [0.922, 4.417, 6.909], [7.379, 10.046, 1.936], [1.761, 5.446, 9.377]], "Si": [[4.976, 6.971, 8.925], [0.445, 6.374, 9.565], [8.044, 1.255, 2.473], [4.778, 2.511, 8.603], [5.26, 8.748, 5.224], [3.535, 8.308, 1.067], [7.595, 2.646, 7.287], [2.687, 8.277, 3.852], [4.281, 9.734, 7.856], [4.043, 3.529, 3.88], [9.872, 1.811, 8.657], [0.178, 0.52, 0.991], [9.389, 5.168, 7.183]], "Sr": [[0.968, 3.84, 1.637], [8.304, 8.521, 7.908], [5.461, 5.003, 6.371], [2.111, 6.911, 6.694]]}}, "run_times": ["a learned potential's quench at 7 K/ps in LAMMPS, 4 melts to a run, 4 runs (398 to 400 atoms): 3,796 to 3,887 s each on 4 vCPUs (AMD EPYC).", "a learned potential's quench of 6 small cells in LAMMPS (80 atoms): 242 s on 4 vCPUs (AMD EPYC).", "r²SCAN relaxation, 6 runs (78 to 82 atoms): 21 to 42 s each on 16 vCPUs (AMD EPYC, Intel Xeon).", "r²SCAN single point, 6 runs (78 to 82 atoms): 5 to 13 s each on 16 vCPUs (AMD EPYC, Intel Xeon).", "HSE06 single point, 6 runs (78 to 82 atoms): 12 to 54 s each on 16 vCPUs (AMD EPYC, Intel Xeon)."]}